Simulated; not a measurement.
{"material": "Im-3m Nb(110) on P-6c2 BaTiSi₃O₉(0001)", "family": "metals on semiconductors and insulators", "design": {"substrate": "BaTiSi3O9", "film": "Nb", "fit": 1}, "method": "One abrupt interface between two stoichiometric slabs in vacuum, at 0 K, with the film strained to the substrate. Indices are on the axes of each space group's standard setting. Each crystal was relaxed beforehand in r²SCAN+rVV10 in VASP. The learned potential PET-MAD ranked its faces and endings, and with D3 chose the arrangement, and but for magnetic metals and some other magnets set the film's thinning and inner displacements and each slab's far face, which DFT holds as they are. r²SCAN+rVV10 in our DFT code (PAW, 480 eV, dipole correction) relaxed up to 6 Å on each side of the interface, and the same atoms of each slab alone, for up to three pairs of endings. The values are those of the pair with the highest work of separation less the cost of its two cuts, which is the potential's less what the bare slabs gain in DFT. Band edges are those of the unstrained bulk crystals in HSE06, plus any spin–orbit shift from r²SCAN in VASP, lined up by the atoms' potentials in each slab's middle, and followed to the interface along any field there.", "check_against_measurements": {"summary": "The barriers were compared with published measurements on 249 pairs, whatever face was measured and with a pair's two barriers related by its measured gap, and were 0.45 eV off for electrons and 0.53 for holes (root mean square), with the largest misses on wide gaps. Their differences between two substrates under one metal beat predicting none, though for electrons only narrowly without the gaps of over 5 eV, but those between two metals on one substrate didn't: they were 0.44 eV off against 0.38, though 70% of those measured at 0.2 eV or more had the right sign. The works were compared with those of 62 pairs, mostly from liquid drops on ceramics or glass and then raised by 28% (the median by which the solid metals' calculated surface energies exceed their liquids' measured surface tensions), and were 0.76 J/m² too high on average, most of all on nitrides, SiC and diamond, and their differences were worse than predicting none (1.04 against 0.54 J/m²). The dipole is unchecked. Where two metals' barriers were calculated to differ by 0.65 eV or more, the measured difference was typically a third of that, so a ranking of metals is the calculation's, and may not hold in real contacts. The 25 electron barriers that were calculated at 0.6 eV or less, with 1.5 eV or more for holes, were 0.5 eV too low on average. About a fifth of the library was added after this comparison: most of its magnets, ordered alloys and semimetals, every crystal of over 24 atoms, and those with Pr, Nd or a noble gas. Eleven electron barriers with those metals, seven of them Cr's, were then 0.77 eV off, or 0.43 without Cr on BN, which was 2.2 eV too low. Three more were stopped unfinished.", "properties": {"electron barrier": {"bar": "missed, with an error in a change of substrate of 0.63 eV, against a bar of 0.40 and 1.31 for predicting no change", "least_change_taken_as_resolved": "0.65 eV"}, "hole barrier": {"bar": "missed, with an error in a change of substrate of 0.80 eV, against a bar of 0.40 and 1.71 for predicting no change", "least_change_taken_as_resolved": "0.8 eV"}}, "failed": {"a barrier's change between two metals on one substrate": "an error of 0.44 eV, against a bar of 0.40 and 0.38 for predicting no change", "work of separation": "an error in a change of 1.04 J/m², against a bar of 0.45 and 0.54 for predicting no change"}}, "known_limit": "Against measurements of liquid metals on crystals with a gap, this method's works of separation did worse than predicting no change. They are those of ideal, clean faces, and can be many times the measured ones, above all on diamond, SiC and nitrides.", "warnings": ["Only those faces of BaTiSi₃O₉ that have small cells were tried, so it may have one of lower energy.", "Nothing tests how far the two crystals would react in time, or whether this interface could be grown. Other faces, endings or oxygen contents can give very different values."], "caution": "Some of these results are doubtful; see the notes after them.", "substrate": {"formula": "BaTiSi3O9", "space_group": "P-6c2", "lattice_lengths_A": [6.63, 6.63, 9.784], "face": "(0001)", "cells_in_the_ending": 2, "outer_planes_before_relaxing": "O₃, Si₆O₆ at 1.3 Å, O₆ at 2.7 Å", "on_the_relaxed_bare_face": "each element's outermost atom lies at a depth of 0.0 Å for O, 0.9 Å for Si, 2.7 Å for Ba and 3.8 Å for Ti", "hse06_gap_eV": 5.07, "r2scan_rvv10_gap_without_spin_orbit_coupling_eV": 3.72, "spin_orbit_coupling_included": true, "bare_ionisation_energy_eV": 9.02, "bare_electron_affinity_eV": 3.96}, "film": {"formula": "Nb", "space_group": "Im-3m", "lattice_lengths_A": [3.294, 3.294, 3.294], "face": "(110)", "cells_in_the_ending": 1, "outer_planes_before_relaxing": "Nb, Nb at 2.3 Å", "note": "The lattice lengths are the unstrained crystal's, and the bare levels the strained film's.", "bare_work_function_eV": 4.7}, "fit": "20 cells of Nb(110) on 4 of BaTiSi₃O₉(0001), with [1-1-1] along [1-100], in 152.3 Å² and 324 atoms; the film is strained by +3.4% and −4.0% in the plane and +0.0% along its normal", "values": {"electron_barrier_eV": 0.95, "hole_barrier_eV": 4.12, "work_of_separation_J_per_m2": 2.25, "shortest_distance_across_A": 2.12, "interface_dipole_eV": -0.21}, "standard_errors": {}, "definitions": {"electron_barrier_eV": "The substrate's conduction edge less the Fermi level.", "hole_barrier_eV": "The Fermi level less the substrate's valence edge.", "work_of_separation_J_per_m2": "The energy to part the interface into two relaxed slabs, with the film still strained.", "shortest_distance_across_A": "The shortest distance between an atom of the substrate and one of the film.", "interface_dipole_eV": "How far joining raises the film's levels against the substrate's, from where a common vacuum level puts them."}, "search": ["the learned potential PET-MAD, with D3's dispersion, relaxed 32 placings of 2 pairs of endings, and has a work of separation of 2.65 J/m² for this one", "BaTiSi₃O₉(0001) is made neutral by a partly filled outer plane, and ends, before relaxing and in 2 cells of its face, in O₃, Si₆O₆ at 1.3 Å, O₆ at 2.7 Å"], "other_endings": ["in the same DFT with BaTiSi₃O₉ ending in O₃, Ba₂Ti₂ at 1.1 Å, O₆ at 2.2 Å, which ranks 0.63 J/m² behind: electron barrier 0.60 eV, hole barrier 4.46 eV, dipole +0.97 eV and work of separation 1.98 J/m², with a bare ionisation energy of 8.19 eV for BaTiSi₃O₉ and Nb–O nearest across (its joined cell's furthest atom, of O, moved 0.86 Å; less sure, for charge in r²SCAN's own bands and a rearranged bare slab)"], "bonding": "shortest distance across 2.12 Å (Nb–O, the film's atom first); contacts within 1.17 times their covalent radii and 0.7 Å of both atoms' shortest: Nb–O 15.8 per nm² at 2.12–2.63 Å, Nb–Si 6.6 per nm² at 2.59–3.11 Å", "structure": {"cell_A": [[0.0, 11.484, 0.0], [-13.261, 0.0, 0.0], [0.0, 0.0, 43.2]], "symbols": "O O O Ba Ti Ba Ti O O O O O O Si Si Si O O O Si Si Si O O O O O O O O O Ba Ti Ba Ti O O O O O O Si Si Si O O O Si Si Si O O O O O O O O O Ba Ti Ba Ti O O O O O O Si Si Si O O O Si Si Si O O O O O O O O O Ba Ti Ba Ti O O O O O O Si Si Si O O O Si Si Si O O O O O O O O O Ba Ti Ba Ti O O O O O O Si Si Si O O O Si Si Si O O O O O O O O O Ba Ti Ba Ti O O O O O O Si Si Si O O O Si Si Si O O O O O O O O O Ba Ti Ba Ti O O O O O O Si Si Si O O O Si Si Si O O O O O O O O O Ba Ti Ba Ti O O O O O O Si Si Si O O O Si Si Si O O O O O O Nb Nb Nb Nb Nb Nb Nb Nb Nb Nb Nb Nb Nb Nb Nb Nb Nb Nb Nb Nb Nb Nb Nb Nb Nb Nb Nb Nb Nb Nb Nb Nb Nb Nb Nb Nb Nb Nb Nb Nb Nb Nb Nb Nb Nb Nb Nb Nb Nb Nb Nb Nb Nb Nb Nb Nb Nb Nb Nb Nb Nb Nb Nb Nb Nb Nb Nb Nb Nb Nb Nb Nb Nb Nb Nb Nb Nb Nb Nb Nb Nb Nb Nb Nb Nb Nb Nb Nb Nb Nb Nb Nb Nb Nb Nb Nb Nb Nb Nb Nb", "substrate_atoms": 224, "positions_from_the_learned_potential_A": [[-3.34, 9.59, 6.52], [-0.12, 2.59, 6.62], [-1.06, 5.21, 6.8], [-6.61, 0.51, 7.78], [-3.33, 9.65, 8.16], [-3.13, 5.8, 7.81], [-6.91, 3.94, 7.72], [-2.47, 8.16, 8.91], [-5.07, 9.63, 8.87], [-2.46, 11.18, 8.84], [-5.9, 2.52, 9.08], [-1.83, 3.75, 8.87], [-5.68, 5.21, 8.78], [-5.02, 2.35, 10.38], [-2.81, 0.32, 10.3], [-2.15, 3.18, 10.33], [-4.36, 0.82, 10.31], [-1.8, 1.59, 10.45], [-3.76, 3.38, 10.52], [-1.65, 7.99, 10.31], [-6.06, 5.94, 10.15], [-5.48, 8.9, 10.27], [-1.0, 6.49, 10.18], [-5.13, 7.31, 10.23], [-0.46, 9.1, 10.38], [-4.88, 9.64, 11.56], [-2.46, 10.84, 11.53], [-2.58, 8.08, 11.61], [-1.53, 3.98, 11.57], [-5.75, 5.14, 11.52], [-5.89, 2.35, 11.73], [-6.63, -0.0, 12.71], [-3.32, 9.57, 12.71], [-3.32, 5.74, 12.71], [-6.63, 3.83, 12.71], [-1.71, 9.63, 13.81], [-4.17, 10.93, 13.81], [-4.06, 8.15, 13.81], [-5.03, 3.89, 13.81], [-0.86, 5.18, 13.81], [-0.75, 2.41, 13.81], [-1.63, 2.31, 15.16], [-3.81, 0.25, 15.16], [-4.51, 3.18, 15.16], [-2.27, 0.8, 15.16], [-4.81, 1.57, 15.16], [-2.87, 3.38, 15.16], [-4.94, 8.06, 15.16], [-0.5, 5.99, 15.16], [-1.19, 8.92, 15.16], [-5.58, 6.54, 15.16], [-1.49, 7.31, 15.16], [-6.19, 9.12, 15.16], [-4.06, 8.15, 16.5], [-1.71, 9.63, 16.5], [-4.17, 10.93, 16.5], [-0.75, 2.41, 16.5], [-5.03, 3.89, 16.5], [-0.86, 5.18, 16.5], [-6.63, -0.0, 17.6], [-3.32, 9.57, 17.6], [-3.32, 5.74, 17.6], [-6.63, 3.83, 17.6], [-2.57, 8.15, 18.71], [-4.92, 9.63, 18.71], [-2.46, 10.93, 18.71], [-5.88, 2.41, 18.71], [-1.6, 3.89, 18.71], [-5.77, 5.18, 18.71], [-5.0, 2.31, 20.05], [-2.82, 0.25, 20.05], [-2.12, 3.18, 20.05], [-4.36, 0.8, 20.05], [-1.82, 1.57, 20.05], [-3.76, 3.38, 20.05], [-1.69, 8.06, 20.05], [-6.13, 5.99, 20.05], [-5.44, 8.92, 20.05], [-1.05, 6.54, 20.05], [-5.14, 7.31, 20.05], [-0.44, 9.12, 20.05], [-4.93, 9.61, 21.42], [-2.47, 10.92, 21.39], [-2.54, 8.16, 21.41], [-1.6, 3.84, 21.43], [-5.83, 5.19, 21.41], [-5.88, 2.41, 21.41], [-6.64, 0.08, 22.48], [-3.35, 9.55, 22.46], [-3.35, 5.75, 22.37], [-6.68, 3.82, 22.51], [-1.78, 9.79, 23.64], [-4.2, 10.94, 23.57], [-3.96, 8.12, 23.68], [-5.0, 3.94, 23.54], [-0.82, 5.39, 23.54], [-0.14, 2.78, 24.11], [-1.43, 2.38, 25.05], [-3.48, 0.4, 24.62], [-4.18, 3.28, 24.7], [-2.0, 1.01, 24.24], [-4.51, 1.68, 24.81], [-2.58, 3.48, 24.47], [-4.71, 7.86, 25.09], [-0.65, 5.99, 25.03], [-0.95, 8.96, 24.68], [-5.43, 6.36, 24.89], [-1.54, 7.44, 25.02], [-6.0, 9.0, 25.16], [-0.79, 9.69, 26.14], [-3.34, 11.29, 26.15], [-4.35, 4.02, 26.16], [-9.97, 9.59, 6.52], [-6.75, 2.59, 6.62], [-7.69, 5.21, 6.8], [-13.24, 0.51, 7.78], [-9.96, 9.65, 8.16], [-9.76, 5.8, 7.81], [-0.28, 3.94, 7.72], [-9.1, 8.16, 8.91], [-11.7, 9.63, 8.87], [-9.09, 11.18, 8.84], [-12.53, 2.52, 9.08], [-8.46, 3.75, 8.87], [-12.31, 5.21, 8.78], [-11.65, 2.35, 10.38], [-9.44, 0.32, 10.3], [-8.79, 3.18, 10.33], [-10.99, 0.82, 10.31], [-8.43, 1.59, 10.45], [-10.39, 3.38, 10.52], [-8.28, 7.99, 10.31], [-12.69, 5.94, 10.15], [-12.11, 8.9, 10.27], [-7.63, 6.49, 10.18], [-11.76, 7.31, 10.23], [-7.09, 9.1, 10.38], [-11.51, 9.64, 11.56], [-9.09, 10.84, 11.53], [-9.21, 8.08, 11.61], [-8.16, 3.98, 11.57], [-12.38, 5.14, 11.52], [-12.52, 2.35, 11.73], [0.0, 0.0, 12.71], [-9.95, 9.57, 12.71], [-9.95, 5.74, 12.71], [-0.0, 3.83, 12.71], [-8.34, 9.63, 13.81], [-10.8, 10.93, 13.81], [-10.69, 8.15, 13.81], [-11.66, 3.89, 13.81], [-7.49, 5.18, 13.81], [-7.38, 2.41, 13.81], [-8.26, 2.31, 15.16], [-10.44, 0.25, 15.16], [-11.14, 3.18, 15.16], [-8.9, 0.8, 15.16], [-11.44, 1.57, 15.16], [-9.5, 3.38, 15.16], [-11.57, 8.06, 15.16], [-7.13, 5.99, 15.16], [-7.82, 8.92, 15.16], [-12.21, 6.54, 15.16], [-8.12, 7.31, 15.16], [-12.82, 9.12, 15.16], [-10.69, 8.15, 16.5], [-8.34, 9.63, 16.5], [-10.8, 10.93, 16.5], [-7.38, 2.41, 16.5], [-11.66, 3.89, 16.5], [-7.49, 5.18, 16.5], [0.0, 0.0, 17.6], [-9.95, 9.57, 17.6], [-9.95, 5.74, 17.6], [-0.0, 3.83, 17.6], [-9.2, 8.15, 18.71], [-11.55, 9.63, 18.71], [-9.09, 10.93, 18.71], [-12.51, 2.41, 18.71], [-8.23, 3.89, 18.71], [-12.41, 5.18, 18.71], [-11.63, 2.31, 20.05], [-9.45, 0.25, 20.05], [-8.76, 3.18, 20.05], [-10.99, 0.8, 20.05], [-8.45, 1.57, 20.05], [-10.39, 3.38, 20.05], [-8.32, 8.06, 20.05], [-12.76, 5.99, 20.05], [-12.07, 8.92, 20.05], [-7.68, 6.54, 20.05], [-11.77, 7.31, 20.05], [-7.08, 9.12, 20.05], [-11.5, 9.57, 21.42], [-9.1, 10.9, 21.39], [-9.17, 8.11, 21.4], [-8.22, 3.86, 21.4], [-12.38, 5.23, 21.38], [-12.53, 2.44, 21.4], [-13.19, 0.0, 22.42], [-9.87, 9.47, 22.47], [-9.83, 5.73, 22.42], [-13.23, 4.0, 22.43], [-8.05, 9.55, 23.49], [-10.55, 10.71, 23.69], [-10.39, 7.97, 23.75], [-11.53, 4.07, 23.37], [-7.48, 5.13, 23.67], [-7.55, 2.46, 23.75], [-8.4, 2.58, 25.14], [-10.45, 0.26, 24.88], [-11.59, 3.06, 24.6], [-9.0, 0.9, 25.32], [-11.45, 1.43, 24.39], [-9.9, 3.33, 25.08], [-11.47, 8.03, 24.97], [-7.05, 5.79, 25.1], [-7.64, 8.84, 24.84], [-12.27, 6.51, 25.23], [-7.92, 7.24, 25.0], [-12.7, 8.83, 24.13], [-8.47, 9.35, 26.17], [-11.09, 11.03, 26.23], [-12.07, 3.64, 26.1], [-7.71, 1.78, 36.68], [-6.39, 0.93, 34.45], [-7.71, 1.79, 32.11], [-6.37, 0.93, 29.89], [-7.65, 1.79, 27.59], [-5.06, 2.93, 36.68], [-3.73, 2.07, 34.45], [-5.06, 2.93, 32.11], [-3.69, 2.09, 29.8], [-5.14, 2.76, 27.71], [-2.41, 4.08, 36.68], [-1.08, 3.22, 34.45], [-2.41, 4.08, 32.11], [-1.08, 3.29, 29.75], [-2.4, 4.2, 27.31], [-7.71, 10.39, 36.68], [-6.39, 9.54, 34.45], [-7.71, 10.4, 32.11], [-6.41, 9.49, 29.84], [-7.66, 10.5, 27.75], [-5.06, 0.06, 36.68], [-3.73, 10.69, 34.45], [-5.06, 0.06, 32.11], [-3.76, 10.66, 29.8], [-5.02, 0.03, 27.54], [-2.41, 1.21, 36.68], [-1.08, 0.35, 34.45], [-2.41, 1.21, 32.11], [-1.09, 0.34, 29.78], [-2.32, 1.25, 27.59], [-13.02, 2.36, 36.68], [-11.69, 1.5, 34.45], [-13.02, 2.36, 32.11], [-11.71, 1.56, 29.82], [-13.1, 2.36, 27.55], [-10.36, 3.5, 36.68], [-9.04, 2.65, 34.45], [-10.37, 3.51, 32.11], [-9.0, 2.7, 29.84], [-10.33, 3.56, 27.34], [-7.71, 7.52, 36.68], [-6.39, 6.67, 34.45], [-7.71, 7.53, 32.11], [-6.39, 6.65, 29.73], [-7.85, 7.47, 27.41], [-5.06, 8.67, 36.68], [-3.73, 7.82, 34.45], [-5.06, 8.68, 32.11], [-3.76, 7.77, 29.71], [-5.2, 8.72, 27.53], [-2.41, 9.82, 36.68], [-1.08, 8.96, 34.45], [-2.41, 9.82, 32.11], [-1.1, 8.94, 29.72], [-2.49, 9.77, 27.48], [-13.02, 10.97, 36.68], [-11.69, 10.11, 34.45], [-13.02, 10.97, 32.11], [-11.71, 10.12, 29.74], [-12.93, 11.06, 27.48], [-10.36, 0.63, 36.68], [-9.04, 11.26, 34.45], [-10.37, 0.64, 32.11], [-9.06, 11.25, 29.86], [-10.24, 0.83, 27.76], [-7.71, 4.65, 36.68], [-6.39, 3.8, 34.45], [-7.71, 4.66, 32.11], [-6.36, 3.84, 29.79], [-7.65, 4.58, 27.41], [-5.06, 5.8, 36.68], [-3.73, 4.94, 34.45], [-5.06, 5.81, 32.11], [-3.71, 4.96, 29.67], [-5.14, 5.78, 27.19], [-2.41, 6.95, 36.68], [-1.08, 6.09, 34.45], [-2.41, 6.95, 32.11], [-1.11, 6.11, 29.68], [-2.48, 6.97, 27.25], [-13.02, 8.1, 36.68], [-11.69, 7.24, 34.45], [-13.02, 8.1, 32.11], [-11.7, 7.23, 29.73], [-13.05, 8.16, 27.46], [-10.36, 9.25, 36.68], [-9.04, 8.39, 34.45], [-10.37, 9.25, 32.11], [-9.08, 8.35, 29.77], [-10.44, 9.2, 27.35], [-13.02, 5.23, 36.68], [-11.69, 4.37, 34.45], [-13.02, 5.23, 32.11], [-11.69, 4.4, 29.76], [-13.0, 5.21, 27.33], [-10.36, 6.37, 36.68], [-9.04, 5.52, 34.45], [-10.37, 6.38, 32.11], [-9.03, 5.53, 29.75], [-10.35, 6.37, 27.52]], "relaxed_positions_A": [[-3.34, 9.59, 6.52], [-0.12, 2.59, 6.62], [-1.06, 5.21, 6.8], [-6.61, 0.51, 7.78], [-3.33, 9.65, 8.16], [-3.13, 5.8, 7.81], [-6.91, 3.94, 7.72], [-2.47, 8.16, 8.91], [-5.07, 9.63, 8.87], [-2.46, 11.18, 8.84], [-5.9, 2.52, 9.08], [-1.83, 3.75, 8.87], [-5.68, 5.21, 8.78], [-5.02, 2.35, 10.38], [-2.81, 0.32, 10.3], [-2.15, 3.18, 10.33], [-4.36, 0.82, 10.31], [-1.8, 1.59, 10.45], [-3.76, 3.38, 10.52], [-1.65, 7.99, 10.31], [-6.06, 5.94, 10.15], [-5.48, 8.9, 10.27], [-1.0, 6.49, 10.18], [-5.13, 7.31, 10.23], [-0.46, 9.1, 10.38], [-4.88, 9.64, 11.56], [-2.46, 10.84, 11.53], [-2.58, 8.08, 11.61], [-1.53, 3.98, 11.57], [-5.75, 5.14, 11.52], [-5.89, 2.35, 11.73], [-6.63, 0.0, 12.71], [-3.32, 9.57, 12.71], [-3.32, 5.74, 12.71], [-6.63, 3.83, 12.71], [-1.71, 9.63, 13.81], [-4.17, 10.93, 13.81], [-4.06, 8.15, 13.81], [-5.03, 3.89, 13.81], [-0.86, 5.18, 13.81], [-0.75, 2.41, 13.81], [-1.63, 2.31, 15.16], [-3.81, 0.25, 15.16], [-4.51, 3.18, 15.16], [-2.27, 0.8, 15.16], [-4.81, 1.57, 15.16], [-2.87, 3.38, 15.16], [-4.94, 8.06, 15.16], [-0.5, 5.99, 15.16], [-1.19, 8.92, 15.16], [-5.58, 6.54, 15.16], [-1.49, 7.31, 15.16], [-6.19, 9.12, 15.16], [-4.06, 8.15, 16.5], [-1.71, 9.63, 16.5], [-4.17, 10.93, 16.5], [-0.75, 2.41, 16.5], [-5.03, 3.89, 16.5], [-0.86, 5.18, 16.5], [-6.63, 0.0, 17.6], [-3.32, 9.57, 17.6], [-3.32, 5.74, 17.6], [-6.63, 3.83, 17.6], [-2.57, 8.15, 18.71], [-4.92, 9.63, 18.71], [-2.46, 10.93, 18.71], [-5.88, 2.41, 18.71], [-1.6, 3.89, 18.71], [-5.77, 5.18, 18.71], [-5.0, 2.31, 20.05], [-2.82, 0.25, 20.05], [-2.12, 3.18, 20.05], [-4.36, 0.8, 20.05], [-1.82, 1.57, 20.05], [-3.76, 3.38, 20.05], [-1.69, 8.06, 20.05], [-6.13, 5.99, 20.05], [-5.44, 8.92, 20.05], [-1.05, 6.54, 20.05], [-5.14, 7.31, 20.05], [-0.44, 9.12, 20.05], [-4.93, 9.61, 21.41], [-2.47, 10.91, 21.38], [-2.56, 8.16, 21.4], [-1.59, 3.86, 21.42], [-5.8, 5.19, 21.39], [-5.87, 2.41, 21.41], [-6.67, 0.12, 22.62], [-3.36, 9.55, 22.49], [-3.36, 5.78, 22.43], [-6.67, 3.83, 22.54], [-1.76, 9.77, 23.62], [-4.18, 10.95, 23.57], [-3.95, 8.15, 23.69], [-5.0, 3.98, 23.54], [-0.76, 5.44, 23.55], [-0.15, 2.82, 24.12], [-1.45, 2.41, 25.07], [-3.48, 0.44, 24.62], [-4.16, 3.3, 24.69], [-2.0, 1.02, 24.24], [-4.51, 1.71, 24.77], [-2.57, 3.5, 24.4], [-4.73, 7.89, 25.1], [-0.6, 6.01, 25.06], [-0.94, 8.95, 24.68], [-5.42, 6.38, 24.85], [-1.51, 7.45, 25.07], [-6.03, 9.01, 25.08], [-0.81, 9.72, 26.13], [-3.37, 11.32, 26.14], [-4.32, 4.05, 26.14], [-9.97, 9.59, 6.52], [-6.75, 2.59, 6.62], [-7.69, 5.21, 6.8], [-13.24, 0.51, 7.78], [-9.96, 9.65, 8.16], [-9.76, 5.8, 7.81], [-0.28, 3.94, 7.72], [-9.1, 8.16, 8.91], [-11.7, 9.63, 8.87], [-9.09, 11.18, 8.84], [-12.53, 2.52, 9.08], [-8.46, 3.75, 8.87], [-12.31, 5.21, 8.78], [-11.65, 2.35, 10.38], [-9.44, 0.32, 10.3], [-8.79, 3.18, 10.33], [-10.99, 0.82, 10.31], [-8.43, 1.59, 10.45], [-10.39, 3.38, 10.52], [-8.28, 7.99, 10.31], [-12.69, 5.94, 10.15], [-12.11, 8.9, 10.27], [-7.63, 6.49, 10.18], [-11.76, 7.31, 10.23], [-7.09, 9.1, 10.38], [-11.51, 9.64, 11.56], [-9.09, 10.84, 11.53], [-9.21, 8.08, 11.61], [-8.16, 3.98, 11.57], [-12.38, 5.14, 11.52], [-12.52, 2.35, 11.73], [0.0, 0.0, 12.71], [-9.95, 9.57, 12.71], [-9.95, 5.74, 12.71], [0.0, 3.83, 12.71], [-8.34, 9.63, 13.81], [-10.8, 10.93, 13.81], [-10.69, 8.15, 13.81], [-11.66, 3.89, 13.81], [-7.49, 5.18, 13.81], [-7.38, 2.41, 13.81], [-8.26, 2.31, 15.16], [-10.44, 0.25, 15.16], [-11.14, 3.18, 15.16], [-8.9, 0.8, 15.16], [-11.44, 1.57, 15.16], [-9.5, 3.38, 15.16], [-11.57, 8.06, 15.16], [-7.13, 5.99, 15.16], [-7.82, 8.92, 15.16], [-12.21, 6.54, 15.16], [-8.12, 7.31, 15.16], [-12.82, 9.12, 15.16], [-10.69, 8.15, 16.5], [-8.34, 9.63, 16.5], [-10.8, 10.93, 16.5], [-7.38, 2.41, 16.5], [-11.66, 3.89, 16.5], [-7.49, 5.18, 16.5], [0.0, 0.0, 17.6], [-9.95, 9.57, 17.6], [-9.95, 5.74, 17.6], [0.0, 3.83, 17.6], [-9.2, 8.15, 18.71], [-11.55, 9.63, 18.71], [-9.09, 10.93, 18.71], [-12.51, 2.41, 18.71], [-8.23, 3.89, 18.71], [-12.41, 5.18, 18.71], [-11.63, 2.31, 20.05], [-9.45, 0.25, 20.05], [-8.76, 3.18, 20.05], [-10.99, 0.8, 20.05], [-8.45, 1.57, 20.05], [-10.39, 3.38, 20.05], [-8.32, 8.06, 20.05], [-12.76, 5.99, 20.05], [-12.07, 8.92, 20.05], [-7.68, 6.54, 20.05], [-11.77, 7.31, 20.05], [-7.08, 9.12, 20.05], [-11.51, 9.57, 21.4], [-9.1, 10.9, 21.39], [-9.2, 8.09, 21.37], [-8.22, 3.87, 21.39], [-12.36, 5.22, 21.37], [-12.53, 2.45, 21.39], [-13.2, 0.01, 22.46], [-9.89, 9.46, 22.48], [-9.81, 5.73, 22.47], [-13.24, 4.0, 22.46], [-8.12, 9.55, 23.49], [-10.74, 10.66, 23.62], [-10.38, 7.98, 23.74], [-11.51, 4.06, 23.36], [-7.45, 5.19, 23.62], [-7.48, 2.54, 23.75], [-8.41, 2.39, 25.12], [-10.48, 0.23, 24.77], [-11.58, 3.04, 24.6], [-8.96, 0.78, 24.82], [-11.5, 1.42, 24.39], [-9.88, 3.24, 25.09], [-11.42, 8.09, 25.01], [-7.02, 5.81, 25.07], [-7.65, 8.84, 24.82], [-12.24, 6.57, 25.32], [-7.91, 7.24, 25.02], [-12.68, 8.82, 24.16], [-8.43, 9.37, 26.17], [-11.0, 11.08, 26.2], [-12.04, 3.66, 26.09], [-7.71, 1.81, 36.72], [-6.39, 0.96, 34.48], [-7.72, 1.82, 32.15], [-6.36, 0.95, 29.95], [-7.65, 1.82, 27.65], [-5.06, 2.96, 36.72], [-3.73, 2.1, 34.48], [-5.06, 2.96, 32.15], [-3.7, 2.1, 29.86], [-5.14, 2.83, 27.69], [-2.41, 4.11, 36.72], [-1.08, 3.25, 34.48], [-2.41, 4.11, 32.15], [-1.11, 3.32, 29.79], [-2.42, 4.16, 27.38], [-7.71, 10.42, 36.72], [-6.39, 9.57, 34.48], [-7.72, 10.43, 32.15], [-6.4, 9.55, 29.88], [-7.64, 10.58, 27.72], [-5.06, 0.09, 36.72], [-3.73, 10.72, 34.48], [-5.06, 0.09, 32.15], [-3.73, 10.67, 29.83], [-5.02, 0.12, 27.58], [-2.41, 1.24, 36.72], [-1.08, 0.38, 34.48], [-2.41, 1.24, 32.15], [-1.08, 0.36, 29.82], [-2.31, 1.27, 27.58], [-13.02, 2.39, 36.72], [-11.69, 1.53, 34.48], [-13.02, 2.39, 32.15], [-11.71, 1.59, 29.87], [-13.07, 2.41, 27.55], [-10.37, 3.53, 36.72], [-9.04, 2.68, 34.48], [-10.37, 3.54, 32.15], [-9.04, 2.74, 29.88], [-10.3, 3.55, 27.34], [-7.71, 7.55, 36.72], [-6.39, 6.7, 34.48], [-7.72, 7.56, 32.15], [-6.38, 6.68, 29.77], [-7.84, 7.53, 27.44], [-5.06, 8.7, 36.72], [-3.73, 7.85, 34.48], [-5.06, 8.71, 32.15], [-3.75, 7.81, 29.75], [-5.17, 8.76, 27.55], [-2.41, 9.85, 36.72], [-1.08, 8.99, 34.48], [-2.41, 9.86, 32.15], [-1.08, 8.95, 29.78], [-2.47, 9.83, 27.5], [-13.02, 11.0, 36.72], [-11.69, 10.14, 34.48], [-13.02, 11.0, 32.15], [-11.69, 10.14, 29.79], [-12.94, 11.05, 27.49], [-10.37, 0.66, 36.72], [-9.04, 11.29, 34.48], [-10.37, 0.67, 32.15], [-9.03, 11.32, 29.91], [-10.27, 0.82, 27.8], [-7.71, 4.68, 36.72], [-6.39, 3.83, 34.48], [-7.72, 4.69, 32.15], [-6.39, 3.85, 29.85], [-7.65, 4.59, 27.39], [-5.06, 5.83, 36.72], [-3.73, 4.98, 34.48], [-5.06, 5.84, 32.15], [-3.75, 4.99, 29.75], [-5.15, 5.79, 27.27], [-2.41, 6.98, 36.72], [-1.08, 6.12, 34.48], [-2.41, 6.98, 32.15], [-1.1, 6.14, 29.73], [-2.46, 7.01, 27.34], [-13.02, 8.13, 36.72], [-11.69, 7.27, 34.48], [-13.02, 8.13, 32.15], [-11.68, 7.25, 29.76], [-13.03, 8.16, 27.47], [-10.37, 9.28, 36.72], [-9.04, 8.42, 34.48], [-10.37, 9.28, 32.15], [-9.07, 8.39, 29.82], [-10.41, 9.25, 27.37], [-13.02, 5.26, 36.72], [-11.69, 4.4, 34.48], [-13.02, 5.26, 32.15], [-11.7, 4.44, 29.81], [-12.96, 5.22, 27.36], [-10.37, 6.4, 36.72], [-9.04, 5.55, 34.48], [-10.37, 6.41, 32.15], [-9.03, 5.56, 29.8], [-10.28, 6.37, 27.54]], "largest_force_eV_per_A": 0.071}, "notes_on_the_results": {"warnings": ["BaTiSi₃O₉'s bare levels, and so the dipole, are those of its partly filled plane, and may be far from a real surface's. So may the line-up, where the crystals hardly bond.", "Alone, the slab of BaTiSi₃O₉ has rearranged, moving an atom of O by 3.0 Å. Its bare levels are that slab's, and the work is measured against it."]}, "run_times": ["structure search with the learned potential PET-MAD and D3 (324 atoms): 1,663 s on 16 vCPUs (AMD EPYC).", "r²SCAN+rVV10 potentials and edges of a bulk crystal in our DFT code (28 atoms): 8 s on 16 vCPUs (AMD EPYC).", "HSE06 band edges of a bulk crystal in our DFT code (28 atoms): 24 s on 60 vCPUs (Intel Xeon).", "r²SCAN+rVV10 relaxation of a slab in our DFT code, 5 runs (100 to 324 atoms): 267 to 4,280 s each on 16 vCPUs (Intel Xeon).", "r²SCAN+rVV10 single point of a slab in our DFT code, 2 runs (324 atoms): 669 to 876 s each on 60 vCPUs (Intel Xeon).", "r²SCAN+rVV10 single point of a slab in our DFT code, 3 runs (100 to 224 atoms): 122 to 323 s each on 16 vCPUs (Intel Xeon)."]}